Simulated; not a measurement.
{"material": "P6/mmm TiB₂(0001) on Pnma SrCO₃(001)", "family": "metals on semiconductors and insulators", "design": {"substrate": "SrCO3", "film": "TiB2", "fit": 1}, "method": "One abrupt interface between two stoichiometric slabs in vacuum, at 0 K, with the film strained to the substrate. Indices are on the axes of each space group's standard setting. Each crystal was relaxed beforehand in r²SCAN+rVV10 in VASP. The learned potential PET-MAD ranked its faces and endings, and with D3 chose the arrangement, and but for magnetic metals and some other magnets set the film's thinning and inner displacements and each slab's far face, which DFT holds as they are. r²SCAN+rVV10 in our DFT code (PAW, 480 eV, dipole correction) relaxed up to 6 Å on each side of the interface, and the same atoms of each slab alone, for up to three pairs of endings. The values are those of the pair with the highest work of separation less the cost of its two cuts, which is the potential's. Band edges are those of the unstrained bulk crystals in HSE06, plus any spin–orbit shift from r²SCAN in VASP, lined up by the atoms' potentials in each slab's middle, and followed to the interface along any field there.", "check_against_measurements": {"summary": "The barriers were compared with published measurements on 249 pairs, whatever face was measured and with a pair's two barriers related by its measured gap, and were 0.45 eV off for electrons and 0.53 for holes (root mean square), with the largest misses on wide gaps. Their differences between two substrates under one metal beat predicting none, though for electrons only narrowly without the gaps of over 5 eV, but those between two metals on one substrate didn't: they were 0.44 eV off against 0.38, though 70% of those measured at 0.2 eV or more had the right sign. The works were compared with those of 62 pairs, mostly from liquid drops on ceramics or glass and then raised by 28% (the median by which the solid metals' calculated surface energies exceed their liquids' measured surface tensions), and were 0.76 J/m² too high on average, most of all on nitrides, SiC and diamond, and their differences were worse than predicting none (1.04 against 0.54 J/m²). The dipole is unchecked. Where two metals' barriers were calculated to differ by 0.65 eV or more, the measured difference was typically a third of that, so a ranking of metals is the calculation's, and may not hold in real contacts. The 25 electron barriers that were calculated at 0.6 eV or less, with 1.5 eV or more for holes, were 0.5 eV too low on average. About a fifth of the library was added after this comparison: most of its magnets, ordered alloys and semimetals, every crystal of over 24 atoms, and those with Pr, Nd or a noble gas. Eleven electron barriers with those metals, seven of them Cr's, were then 0.77 eV off, or 0.43 without Cr on BN, which was 2.2 eV too low. Three more were stopped unfinished.", "properties": {"electron barrier": {"bar": "missed, with an error in a change of substrate of 0.63 eV, against a bar of 0.40 and 1.31 for predicting no change", "least_change_taken_as_resolved": "0.65 eV"}, "hole barrier": {"bar": "missed, with an error in a change of substrate of 0.80 eV, against a bar of 0.40 and 1.71 for predicting no change", "least_change_taken_as_resolved": "0.8 eV"}}, "failed": {"a barrier's change between two metals on one substrate": "an error of 0.44 eV, against a bar of 0.40 and 0.38 for predicting no change", "work of separation": "an error in a change of 1.04 J/m², against a bar of 0.45 and 0.54 for predicting no change"}}, "known_limit": "Against measurements of liquid metals on crystals with a gap, this method's works of separation did worse than predicting no change. They are those of ideal, clean faces, and can be many times the measured ones, above all on diamond, SiC and nitrides. Where a line on other endings gives only their values, their warnings weren't printed. Such an ending may have a field, charge in its bands, next to no gap or rearranged atoms, as about half of those in a test of junctions did.", "warnings": ["Nothing tests whether the two crystals would react, or whether this interface could be grown. Other faces, endings or oxygen contents can give very different values."], "caution": "Some of these results are doubtful; see the notes after them.", "substrate": {"formula": "SrCO3", "space_group": "Pnma", "lattice_lengths_A": [5.914, 5.107, 8.407], "face": "(001)", "cells_in_the_ending": 1, "outer_planes_before_relaxing": "SrO, O₂ at 0.8 Å, C₂ at 1.4 Å, O₂ at 2.0 Å", "hse06_gap_eV": 6.4, "r2scan_rvv10_gap_without_spin_orbit_coupling_eV": 5.05, "spin_orbit_coupling_included": true, "bare_ionisation_energy_eV": 5.79, "bare_electron_affinity_eV": -0.61}, "film": {"formula": "TiB2", "space_group": "P6/mmm", "lattice_lengths_A": [3.026, 3.026, 3.219], "face": "(0001)", "cells_in_the_ending": 1, "outer_planes_before_relaxing": "Ti, B₂ at 1.6 Å", "note": "The lattice lengths are the unstrained crystal's, and the bare levels the strained film's.", "bare_work_function_eV": 4.91}, "fit": "4 cells of TiB₂(0001) on 1 of SrCO₃(001), with [1-100] along [010], in 30.2 Å² and 98 atoms; the film is strained by −2.3% and −2.6% in the plane and +0.6% along its normal", "values": {"electron_barrier_eV": 1.09, "hole_barrier_eV": 5.31, "work_of_separation_J_per_m2": 1.82, "shortest_distance_across_A": 2.09, "interface_dipole_eV": 4.43}, "standard_errors": {}, "definitions": {"electron_barrier_eV": "The substrate's conduction edge less the Fermi level.", "hole_barrier_eV": "The Fermi level less the substrate's valence edge.", "work_of_separation_J_per_m2": "The energy to part the interface into two relaxed slabs, with the film still strained.", "shortest_distance_across_A": "The shortest distance between an atom of the substrate and one of the film.", "interface_dipole_eV": "How far joining raises the film's levels against the substrate's, from where a common vacuum level puts them."}, "search": ["the learned potential PET-MAD, with D3's dispersion, relaxed 32 placings of 2 pairs of endings, and has a work of separation of 1.32 J/m² for this one", "SrCO₃ ends, before relaxing and in one cell of its face, in SrO, O₂ at 0.8 Å, C₂ at 1.4 Å, O₂ at 2.0 Å", "TiB₂ ends, before relaxing and in one cell of its face, in Ti, B₂ at 1.6 Å"], "other_endings": ["in the same DFT with TiB₂ ending in B₂, Ti at 1.6 Å, which ranks 1.38 J/m² behind: electron barrier 5.28 eV, hole barrier 1.12 eV, dipole +1.66 eV and work of separation 0.51 J/m² (its joined cell's furthest atom, of Sr, moved 0.15 Å; less sure, for a field in a slab)"], "bonding": "shortest distance across 2.09 Å (Ti–O, the film's atom first); contacts within 1.17 times their covalent radii and 0.7 Å of both atoms' shortest: Ti–O 19.9 per nm² at 2.09–2.41 Å", "structure": {"cell_A": [[5.107, 0.0, 0.0], [0.0, 5.914, 0.0], [0.0, 0.0, 46.08]], "symbols": "Sr O O O C C O O O Sr Sr O O O C C O O O Sr Sr O O O C C O O O Sr Sr O O O C C O O O Sr Sr O O O C C O O O Sr B B Ti B B Ti B B Ti B B Ti B B Ti B B Ti B B Ti B B Ti B B Ti B B Ti B B Ti B B Ti B B Ti B B Ti B B Ti B B Ti", "substrate_atoms": 50, "positions_from_the_learned_potential_A": [[1.28, 1.6, 7.04], [3.83, 0.75, 6.8], [4.95, 3.47, 7.66], [2.71, 3.47, 7.65], [3.83, 0.56, 8.06], [3.83, 3.49, 8.27], [4.94, 0.5, 8.73], [2.72, 0.51, 8.73], [3.83, 3.57, 9.57], [1.28, 4.47, 9.61], [3.83, 1.45, 11.0], [1.28, 2.36, 11.04], [0.16, 5.39, 11.82], [2.4, 5.39, 11.82], [1.28, 2.43, 12.32], [1.28, 5.39, 12.47], [0.16, 2.43, 12.97], [2.4, 2.43, 12.97], [1.28, 5.33, 13.76], [3.83, 4.4, 13.79], [1.28, 1.52, 15.2], [3.83, 0.59, 15.23], [4.95, 3.48, 16.02], [2.71, 3.48, 16.02], [3.83, 0.53, 16.52], [3.83, 3.48, 16.67], [4.95, 0.53, 17.17], [2.71, 0.53, 17.17], [3.83, 3.54, 17.96], [1.28, 4.48, 18.0], [3.83, 1.44, 19.4], [1.28, 2.37, 19.44], [0.16, 5.39, 20.23], [2.4, 5.39, 20.23], [1.28, 2.43, 20.73], [1.28, 5.39, 20.88], [0.16, 2.43, 21.38], [2.4, 2.43, 21.38], [1.28, 5.35, 22.18], [3.83, 4.39, 22.07], [1.28, 1.59, 23.46], [3.58, 0.32, 24.26], [5.0, 3.43, 24.24], [2.82, 3.2, 24.39], [3.86, 0.7, 25.46], [3.94, 3.41, 24.98], [5.07, 0.92, 25.84], [2.89, 0.83, 26.32], [4.01, 3.7, 26.24], [1.42, 4.85, 25.44], [4.38, 5.4, 39.28], [3.53, 0.97, 39.28], [2.68, 5.4, 37.74], [4.38, 5.41, 36.1], [3.53, 0.97, 36.1], [2.68, 5.41, 34.49], [4.39, 5.41, 32.87], [3.53, 0.97, 32.87], [2.68, 5.41, 31.26], [4.39, 5.41, 29.67], [3.54, 0.98, 29.66], [2.67, 5.43, 28.17], [4.38, 2.45, 39.28], [3.53, 3.92, 39.28], [2.68, 2.45, 37.74], [4.38, 2.45, 36.1], [3.53, 3.93, 36.1], [2.68, 2.45, 34.49], [4.39, 2.45, 32.87], [3.53, 3.93, 32.87], [2.68, 2.45, 31.25], [4.38, 2.44, 29.65], [3.53, 3.92, 29.66], [2.67, 2.46, 28.04], [1.83, 0.97, 39.28], [0.98, 2.45, 39.28], [0.13, 0.97, 37.74], [1.83, 0.97, 36.1], [0.98, 2.45, 36.1], [0.13, 0.97, 34.49], [1.83, 0.97, 32.87], [0.98, 2.45, 32.87], [0.13, 0.97, 31.26], [1.83, 0.98, 29.67], [0.98, 2.44, 29.66], [0.15, 0.95, 28.07], [1.83, 3.93, 39.28], [0.98, 5.4, 39.28], [0.13, 3.93, 37.74], [1.83, 3.93, 36.1], [0.98, 5.41, 36.1], [0.13, 3.93, 34.49], [1.83, 3.93, 32.87], [0.98, 5.41, 32.87], [0.13, 3.92, 31.26], [1.83, 3.92, 29.67], [0.98, 5.41, 29.68], [0.13, 3.91, 28.14]], "relaxed_positions_A": [[1.28, 1.6, 7.04], [3.83, 0.75, 6.8], [4.95, 3.47, 7.66], [2.71, 3.47, 7.65], [3.83, 0.56, 8.06], [3.83, 3.49, 8.27], [4.94, 0.5, 8.73], [2.72, 0.51, 8.73], [3.83, 3.57, 9.57], [1.28, 4.47, 9.61], [3.83, 1.45, 11.0], [1.28, 2.36, 11.04], [0.16, 5.39, 11.82], [2.4, 5.39, 11.82], [1.28, 2.43, 12.32], [1.28, 5.39, 12.47], [0.16, 2.43, 12.97], [2.4, 2.43, 12.97], [1.28, 5.33, 13.76], [3.83, 4.4, 13.79], [1.28, 1.52, 15.2], [3.83, 0.59, 15.23], [4.95, 3.48, 16.02], [2.71, 3.48, 16.02], [3.83, 0.53, 16.52], [3.83, 3.48, 16.67], [4.95, 0.53, 17.17], [2.71, 0.53, 17.17], [3.83, 3.54, 17.96], [1.28, 4.48, 18.0], [3.83, 1.44, 19.4], [1.28, 2.37, 19.44], [0.16, 5.39, 20.23], [2.4, 5.39, 20.23], [1.28, 2.43, 20.73], [1.28, 5.39, 20.88], [0.16, 2.43, 21.38], [2.4, 2.43, 21.38], [1.28, 5.32, 22.17], [3.86, 4.4, 22.37], [1.27, 1.61, 23.5], [3.6, 0.55, 24.23], [5.02, 3.34, 24.44], [2.82, 3.15, 24.34], [4.01, 1.25, 25.34], [3.92, 2.85, 25.08], [5.3, 0.95, 25.73], [3.18, 0.92, 26.49], [3.8, 3.49, 26.43], [1.56, 4.89, 25.22], [4.35, 5.32, 39.15], [3.5, 0.88, 39.15], [2.65, 5.32, 37.62], [4.35, 5.32, 35.97], [3.5, 0.88, 35.97], [2.65, 5.32, 34.36], [4.35, 5.32, 32.74], [3.5, 0.88, 32.74], [2.65, 5.32, 31.12], [4.36, 5.32, 29.49], [3.5, 0.89, 29.5], [2.67, 5.32, 27.97], [4.35, 2.36, 39.15], [3.5, 3.84, 39.15], [2.65, 2.36, 37.62], [4.35, 2.36, 35.97], [3.5, 3.84, 35.97], [2.65, 2.36, 34.36], [4.35, 2.36, 32.74], [3.5, 3.84, 32.74], [2.65, 2.36, 31.12], [4.35, 2.36, 29.47], [3.5, 3.84, 29.51], [2.66, 2.39, 27.88], [1.8, 0.88, 39.15], [0.94, 2.36, 39.15], [0.09, 0.88, 37.62], [1.8, 0.88, 35.97], [0.95, 2.36, 35.97], [0.1, 0.88, 34.36], [1.8, 0.88, 32.74], [0.95, 2.36, 32.74], [0.1, 0.89, 31.12], [1.79, 0.89, 29.47], [0.94, 2.36, 29.46], [0.08, 0.84, 27.83], [1.8, 3.84, 39.15], [0.94, 5.32, 39.15], [0.09, 3.84, 37.62], [1.8, 3.84, 35.97], [0.95, 5.32, 35.97], [0.1, 3.84, 34.36], [1.8, 3.84, 32.74], [0.95, 5.32, 32.74], [0.1, 3.84, 31.12], [1.79, 3.84, 29.5], [0.95, 5.33, 29.5], [0.08, 3.85, 27.97]], "largest_force_eV_per_A": 0.032}, "notes_on_the_results": {"warnings": ["The joined cell has rearranged, moving an atom of Sr in SrCO₃ by 1.3 Å, and another search could end elsewhere."]}, "run_times": ["structure search with the learned potential PET-MAD and D3 (98 atoms): 168 s on 16 vCPUs (Intel Xeon).", "r²SCAN+rVV10 potentials and edges of a bulk crystal in our DFT code (20 atoms): 7 s on 16 vCPUs (AMD EPYC).", "HSE06 band edges of a bulk crystal in our DFT code (20 atoms): 9 s on 16 vCPUs (AMD EPYC).", "r²SCAN+rVV10 relaxation of a slab in our DFT code (98 atoms): 768 s on 16 vCPUs (AMD EPYC).", "r²SCAN+rVV10 single point of a slab in our DFT code, 5 runs (48 to 98 atoms): 11 to 191 s each on 16 vCPUs (AMD EPYC, Intel Xeon).", "r²SCAN+rVV10 relaxation of a slab in our DFT code, 4 runs (48 to 98 atoms): 29 to 230 s each on 16 vCPUs (AMD EPYC)."]}